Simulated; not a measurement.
{"formula": "BaEuSiS4", "space_group": "P2_1/m", "property": "magnetic ground state among collinear orders", "method": {"name": "r²SCAN+rVV10", "program": "dft", "known_error": "On compounds whose moments are Eu's in our tests, it told rightly whether a magnet has a net moment or is an antiferromagnet in 40 of 65, gave a net moment to 25 of the 51 antiferromagnets, and gave moments to all 6 that have no magnetic order. Its competing phases and elements may have used any of our builds. Put on one zero, their energies agreed within 0.13 meV per atom in nine of ten, but about one magnetic run in fifty ended in another state."}, "notes": ["The moments are spins alone, and a site's is that within a sphere whose radius is about 0.4 of its atom's shortest bond.", "r²SCAN can make the volume of a compound of divalent Eu 5% too small.", "r²SCAN puts europium's filled 4f states too high, so the real gap may be much wider than r²SCAN's."], "caution": "Some of these results are doubtful; see the notes after them.", "structure": {"cell": {"a": 6.496, "b": 6.644, "c": 8.543, "beta": 108.7}, "sites": [["Ba", "2e", 0.2152, 0.25, 0.424], ["Eu", "2e", 0.2819, 0.25, 0.9534], ["Si", "2e", 0.7097, 0.25, 0.8034], ["S", "2e", 0.8861, 0.25, 0.0584], ["S", "2e", 0.9075, 0.25, 0.6472], ["S", "4f", 0.502, 0.4988, 0.2503]], "relaxed_in": "r²SCAN+rVV10", "starting_structure": "a guess, made by putting other elements into another crystal's structure, and relaxing or resizing it with learned potentials"}, "values": {"magnetic_order": "ferromagnetic", "kind_of_order_is_decided_in_this_method": false, "net_moment_μB_per_formula_unit": 7.0, "magnetisation_T": 0.47, "site_moments_μB": {"Eu": 6.85}, "list_of_orders": [{"order": "parallel spins", "energy_meV_per_magnetic_atom": 0}, {"order": "spins opposed in none of the Eu–Eu pairs at 4.27 Å, none at 5.19 Å, none at 6.50 Å, none at 6.64 Å and all at 8.14 Å", "energy_meV_per_magnetic_atom": 0.1}, {"order": "spins opposed in none of the Eu–Eu pairs at 4.27 Å, all at 5.19 Å, all at 6.50 Å, none at 6.64 Å and none at 8.14 Å", "energy_meV_per_magnetic_atom": 1.0}, {"order": "spins opposed in none of the Eu–Eu pairs at 4.27 Å, all at 5.19 Å, all at 6.50 Å, none at 6.64 Å and all at 8.14 Å", "energy_meV_per_magnetic_atom": 1.1}, {"order": "spins opposed in half of the Eu–Eu pairs at 4.27 Å, half at 5.19 Å, all at 6.50 Å, all at 6.64 Å and half at 8.14 Å", "energy_meV_per_magnetic_atom": 2.6}]}, "ground_state": {"method": "r²SCAN+rVV10", "program": "dft", "energy_above_hull_meV_per_atom": 0}, "notes_on_the_results": {"notes": ["By their coarse meshes of k-points, the list's energies can be several meV off.", "The magnetic order is undecided, since the lowest states are too close to rank with confidence. One of them has opposed spins and no net moment, and the values are for another. The pairs that S bridges at over 140° are Eu–S–Eu at 6.50 Å (150°) and 6.64 Å (145°).", "This is the lowest state found from ten collinear starts. The list's distances and energies, per Eu, are from rougher runs with fewer k-points, on the structure relaxed from parallel spins. With the full k-points, and relaxed only where that promised a gain, the best other state lies 0.1 meV per Eu higher. The gap depends on the order: in r²SCAN+rVV10 and on the same k-points, another state, with opposed spins and no net moment, has a gap that is 0.08 eV wider. In the rougher runs, an opposed order at +3.8 meV per Eu has a gap in r²SCAN+rVV10 that is 0.14 eV wider than parallel spins'. The list leaves out further states, from +2.2 up."]}}